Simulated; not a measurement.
{"material": "Fm-3m Mg₂Sn(111) on R-3 MgPdF₆(0001)", "family": "junctions of semiconductors and insulators", "design": {"substrate": "MgPdF6", "film": "Mg2Sn", "fit": 1}, "method": "Our DFT code. r²SCAN+rVV10 with PAW at 480 eV and a dipole correction, on two stoichiometric slabs that meet at one interface, in vacuum. A metal's slab is about 12 Å thick, and another's about 18 to 22 Å, or less in the densest crystals. The learned potential PET-MAD, with D3, thins the strained film, relaxes each slab's far face, and searches the placings of a few stored endings. It moves a magnetic metal, and some other magnets, only as a whole, and those thin as a usual metal does. For up to three pairs of endings, DFT then relaxes up to 6 Å on each side of the interface, with the rest of the film rigid, and the same atoms of each slab alone. The values are those of the pair with the highest work of separation less the cost of its two cuts, which is the potential's less what the bare slabs gain in DFT. Band edges are the unstrained bulk crystals' in HSE06, plus spin–orbit shifts from r²SCAN in VASP where an element is as heavy as Cu (in a magnet, only with Se, Br, Te or I). They are lined up by the atoms' potentials in each slab's middle, and followed to the interface along any field there. Where a metal's carriers enter r²SCAN's own bands, they are read just behind the relaxed atoms. The crystals were relaxed once beforehand in VASP's r²SCAN+rVV10, and PET-MAD ranked their faces.", "check_against_measurements": {"summary": "The valence offsets were compared with published measurements on 103 pairs, whatever face was measured, and the conduction offsets on 40, many of them derived from measured gaps. They were 0.91 and 0.93 eV off (root mean square). Half of the valence offsets were within 0.38 eV, but 19 missed by over 1 eV, and the worst by 3.9 eV. Sorted afterwards, those with a face that is said to be made neutral by a partly filled plane, or with a warning of a field, did no better than predicting no change, and those with a gap of over 6 eV were about 1.2 eV off. The work and the dipole are unchecked. About a fifth of the library was added after this comparison: most of its magnets, ordered alloys and semimetals, every crystal of over 24 atoms, and those with Pr, Nd or a noble gas.", "properties": {"valence offset": {"bar": "missed, with a mean error in a change of 0.92 eV, against a bar of 0.35 and 1.76 for predicting no change", "least_change_taken_as_resolved": "0.95 eV"}, "conduction offset": {"bar": "missed, with a mean error in a change of 0.70 eV, against a bar of 0.35 and 1.42 for predicting no change", "least_change_taken_as_resolved": "0.95 eV"}}}, "known_limit": "Our DFT code often warns that a k-mesh, which is shifted off Γ, lacks the crystal's symmetry. For 107 bulk crystals with that warning, the HSE06 gaps were within 0.1 eV of VASP's. Its effect on the slabs is untested.", "no_result": "In the learned potential PET-MAD the two crystals' atoms mix at once, so the search found no abrupt interface.", "run_times": ["r²SCAN+rVV10 potentials and edges of a bulk crystal in our DFT code, 2 runs (3 to 8 atoms): 4 to 14 s each on 16 vCPUs (AMD EPYC, Intel Xeon).", "HSE06 band edges of a bulk crystal in our DFT code, 2 runs (3 to 8 atoms): 6 to 21 s each on 16 vCPUs (AMD EPYC, Intel Xeon)."]}